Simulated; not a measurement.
{"material": "I4₁/amd Mg₂NF(101) on Pnnm RuAs₂(001)", "family": "junctions of semiconductors and insulators", "design": {"substrate": "RuAs2", "film": "Mg2NF", "fit": 1}, "method": "One abrupt interface between two stoichiometric slabs in vacuum, at 0 K, with the film strained to the substrate. Indices are on the axes of each space group's standard setting. Each crystal was relaxed beforehand in r²SCAN+rVV10 in VASP. The learned potential PET-MAD ranked its faces and endings, and with D3 chose the arrangement, and but for magnetic metals and some other magnets set the film's thinning and inner displacements and each slab's far face, which DFT holds as they are. r²SCAN+rVV10 in our DFT code (PAW, 480 eV, dipole correction) relaxed up to 6 Å on each side of the interface, and the same atoms of each slab alone, for up to three pairs of endings. The values are those of the pair with the highest work of separation less the cost of its two cuts, which is the potential's less what the bare slabs gain in DFT. Band edges are those of the unstrained bulk crystals in HSE06, plus any spin–orbit shift from r²SCAN in VASP, lined up by the atoms' potentials in each slab's middle, and followed to the interface along any field there.", "check_against_measurements": {"summary": "The valence offsets were compared with published measurements on 103 pairs, whatever face was measured, and the conduction offsets on 40, many of them derived from measured gaps. They were 0.91 and 0.93 eV off (root mean square). Half of the valence offsets were within 0.38 eV, but 19 missed by over 1 eV, and the worst by 3.9 eV. Sorted afterwards, those with a face that is said to be made neutral by a partly filled plane, or with a warning of a field, did no better than predicting no change, and those with a gap of over 6 eV were about 1.2 eV off. The work and the dipole are unchecked. About a fifth of the library was added after this comparison: most of its magnets, ordered alloys and semimetals, every crystal of over 24 atoms, and those with Pr, Nd or a noble gas.", "properties": {"valence offset": {"bar": "missed, with a mean error in a change of 0.92 eV, against a bar of 0.35 and 1.76 for predicting no change", "least_change_taken_as_resolved": "0.95 eV"}, "conduction offset": {"bar": "missed, with a mean error in a change of 0.70 eV, against a bar of 0.35 and 1.42 for predicting no change", "least_change_taken_as_resolved": "0.95 eV"}}}, "known_limit": "Our DFT code often warns that a k-mesh, which is shifted off Γ, lacks the crystal's symmetry. For 107 bulk crystals with that warning, the HSE06 gaps were within 0.1 eV of VASP's. Its effect on the slabs is untested.", "warnings": ["Nothing tests how far the two crystals would react in time, or whether this interface could be grown. Other faces, endings or oxygen contents can give very different values."], "caution": "Some of these results are doubtful; see the notes after them.", "substrate": {"formula": "RuAs2", "space_group": "Pnnm", "lattice_lengths_A": [5.427, 6.193, 2.992], "face": "(001)", "cells_in_the_ending": 1, "outer_planes_before_relaxing": "RuAs₂, RuAs₂ at 1.5 Å, RuAs₂ at 3.0 Å", "on_the_relaxed_bare_face": "each element's outermost atom lies at a depth of 0.0 Å for As and 0.1 Å for Ru", "hse06_gap_eV": 1.0, "r2scan_rvv10_gap_without_spin_orbit_coupling_eV": 0.62, "spin_orbit_coupling_included": true, "bare_ionisation_energy_eV": 5.26, "bare_electron_affinity_eV": 4.27}, "film": {"formula": "Mg2NF", "space_group": "I4_1/amd", "lattice_lengths_A": [4.156, 4.156, 9.986], "face": "(101)", "cells_in_the_ending": 1, "outer_planes_before_relaxing": "MgF, MgN at 1.0 Å, MgN at 1.8 Å, MgF at 2.8 Å", "on_the_relaxed_bare_face": "each element's outermost atom lies at a depth of 0.0 Å for F, 0.3 Å for Mg and 1.1 Å for N", "note": "The lattice lengths are the unstrained crystal's, and the bare levels the strained film's.", "hse06_gap_eV": 3.67, "r2scan_rvv10_gap_without_spin_orbit_coupling_eV": 2.93, "spin_orbit_coupling_included": false, "bare_ionisation_energy_eV": 4.47, "bare_electron_affinity_eV": 0.8}, "fit": "3 cells of Mg₂NF(101) on 2 of RuAs₂(001), with [13-1] along [110], in 67.2 Å² and 210 atoms; the film is strained by +0.4% and −0.7% in the plane and +0.3% along its normal", "values": {"valence_offset_eV": -1.45, "conduction_offset_eV": 1.22, "work_of_separation_J_per_m2": 1.2, "shortest_distance_across_A": 2.05, "interface_dipole_eV": -2.24, "alignment": "straddling (type I), with the lower conduction edge in RuAs₂ and the higher valence edge in RuAs₂"}, "standard_errors": {}, "definitions": {"valence_offset_eV": "The film's valence edge less the substrate's.", "conduction_offset_eV": "The film's conduction edge less the substrate's.", "work_of_separation_J_per_m2": "The energy to part the interface into two relaxed slabs, with the film still strained.", "shortest_distance_across_A": "The shortest distance between an atom of the substrate and one of the film.", "interface_dipole_eV": "How far joining raises the film's levels against the substrate's, from where a common vacuum level puts them."}, "search": ["the learned potential PET-MAD, with D3's dispersion, relaxed 32 placings, and has a work of separation of 1.32 J/m² for this one", "RuAs₂ ends, before relaxing and in one cell of its face, in RuAs₂, RuAs₂ at 1.5 Å, RuAs₂ at 3.0 Å", "Mg₂NF ends, before relaxing and in one cell of its face, in MgF, MgN at 1.0 Å, MgN at 1.8 Å, MgF at 2.8 Å"], "other_endings": [], "bonding": "shortest distance across 2.05 Å (N–As, the film's atom first); contacts within 1.17 times their covalent radii and 0.7 Å of both atoms' shortest: N–As 1.5 per nm² at 2.05 Å, N–Ru 1.5 per nm² at 2.11 Å, Mg–As 10.4 per nm² at 2.61–3.02 Å, Mg–Ru 6.0 per nm² at 2.74–3.34 Å", "structure": {"cell_A": [[5.427, 6.193, 0.0], [-5.427, 6.193, 0.0], [0.0, 0.0, 53.76]], "symbols": "Ru As As Ru As As Ru As As Ru As As Ru As As Ru As As Ru As As Ru As As Ru As As Ru As As Ru As As Ru As As Ru As As Ru As As Ru As As Ru As As Ru As As Ru As As Ru As As Ru As As Ru As As Ru As As Ru As As Ru As As Ru As As Ru As As Ru As As Ru As As Ru As As Ru As As F Mg N Mg Mg N Mg F F Mg N Mg Mg N Mg F F Mg N Mg Mg N Mg F F Mg N Mg Mg N Mg F F Mg N Mg Mg N Mg F F Mg N Mg Mg N Mg F F Mg N Mg Mg N Mg F F Mg N Mg Mg N Mg F F Mg N Mg Mg N Mg F F Mg N Mg Mg N Mg F F Mg N Mg Mg N Mg F F Mg N Mg Mg N Mg F F Mg N Mg Mg N Mg F F Mg N Mg Mg N Mg F F Mg N Mg Mg N Mg F", "substrate_atoms": 90, "positions_from_the_learned_potential_A": [[-0.0, 12.38, 6.71], [-0.88, 10.14, 6.6], [0.89, 2.24, 6.59], [-2.71, 9.29, 8.06], [1.79, 5.37, 8.01], [-1.78, 7.02, 8.01], [-5.43, 6.19, 9.55], [-0.92, 10.12, 9.54], [0.92, 2.26, 9.53], [-2.71, 9.29, 11.02], [1.79, 5.37, 11.02], [-1.78, 7.02, 11.02], [0.0, 0.0, 12.52], [-0.93, 10.12, 12.52], [0.93, 2.27, 12.52], [2.71, 3.1, 14.02], [1.79, 5.37, 14.02], [-1.79, 7.02, 14.02], [0.0, 0.0, 15.51], [-0.93, 10.12, 15.51], [0.93, 2.27, 15.51], [2.71, 3.1, 17.01], [1.79, 5.37, 17.01], [-1.79, 7.02, 17.01], [0.0, 0.0, 18.5], [-0.93, 10.12, 18.5], [0.93, 2.27, 18.5], [2.71, 3.1, 20.0], [1.79, 5.37, 20.0], [-1.79, 7.02, 20.0], [0.0, 0.0, 21.5], [-0.93, 10.12, 21.5], [0.93, 2.27, 21.5], [2.72, 3.1, 23.0], [1.79, 5.37, 23.0], [-1.8, 7.02, 22.99], [-5.42, 6.19, 24.49], [-0.94, 10.14, 24.51], [0.98, 2.26, 24.49], [-2.65, 9.33, 26.03], [1.74, 5.38, 26.04], [-1.76, 7.01, 26.05], [-0.0, 0.13, 27.43], [-0.72, 10.16, 27.71], [0.86, 2.3, 27.29], [-0.0, 6.19, 6.71], [-0.88, 3.95, 6.6], [0.89, 8.43, 6.59], [-2.71, 3.1, 8.06], [-3.64, 5.37, 8.01], [3.64, 7.02, 8.01], [0.0, 6.19, 9.55], [-0.92, 3.93, 9.54], [0.92, 8.45, 9.53], [-2.71, 3.1, 11.02], [-3.64, 5.37, 11.02], [3.65, 7.02, 11.02], [0.0, 6.19, 12.52], [-0.93, 3.92, 12.52], [0.93, 8.46, 12.52], [-2.71, 3.1, 14.02], [-3.64, 5.37, 14.02], [3.64, 7.02, 14.02], [0.0, 6.19, 15.51], [-0.93, 3.92, 15.51], [0.93, 8.46, 15.51], [-2.71, 3.1, 17.01], [-3.64, 5.37, 17.01], [3.64, 7.02, 17.01], [0.0, 6.19, 18.5], [-0.93, 3.92, 18.5], [0.93, 8.46, 18.5], [-2.71, 3.1, 20.0], [-3.64, 5.37, 20.0], [3.64, 7.02, 20.0], [0.0, 6.19, 21.5], [-0.93, 3.92, 21.5], [0.93, 8.46, 21.5], [2.71, 9.28, 22.99], [-3.65, 5.36, 23.0], [3.65, 7.02, 23.0], [-0.02, 6.18, 24.46], [-0.89, 3.9, 24.43], [0.86, 8.45, 24.41], [2.63, 9.23, 25.9], [-3.68, 5.38, 26.08], [3.62, 7.0, 26.01], [-0.1, 6.11, 27.51], [-0.9, 3.9, 27.05], [0.85, 8.35, 27.28], [-3.0, 5.61, 47.17], [2.19, 9.74, 46.88], [0.36, 5.61, 46.1], [0.08, 3.55, 46.01], [-1.6, 5.61, 45.48], [-1.96, 3.55, 45.25], [1.5, 5.61, 44.32], [1.12, 3.55, 44.17], [-1.12, 5.61, 43.28], [-1.44, 3.55, 43.16], [2.03, 5.61, 42.3], [1.68, 3.55, 42.15], [0.05, 5.61, 41.5], [-0.3, 3.55, 41.35], [-2.26, 3.55, 40.53], [-2.63, 5.61, 40.38], [0.52, 5.61, 39.43], [0.16, 3.55, 39.28], [-1.8, 3.55, 38.47], [-2.15, 5.61, 38.32], [1.65, 5.61, 37.65], [1.3, 3.55, 37.5], [-0.66, 3.55, 36.68], [-1.02, 5.61, 36.53], [2.12, 5.61, 35.58], [1.77, 3.55, 35.43], [-0.2, 3.55, 34.62], [-0.55, 5.61, 34.47], [-2.16, 3.55, 33.81], [-2.51, 5.61, 33.65], [0.91, 3.55, 32.81], [0.45, 5.62, 32.6], [-1.53, 3.57, 31.74], [-1.96, 5.63, 31.61], [1.43, 3.55, 30.78], [1.14, 5.63, 30.55], [-0.57, 3.53, 29.86], [-0.74, 5.66, 29.63], [-2.76, 5.66, 28.99], [-2.65, 7.68, 29.32], [2.42, 7.68, 47.17], [2.19, 5.61, 46.88], [0.36, 1.48, 46.1], [0.08, 11.8, 46.01], [3.83, 7.67, 45.48], [3.47, 5.61, 45.25], [-3.92, 7.68, 44.32], [-4.31, 5.61, 44.17], [-1.12, 1.48, 43.28], [3.99, 5.61, 43.16], [-3.4, 7.68, 42.3], [-3.75, 5.61, 42.15], [0.05, 1.48, 41.5], [-0.3, 11.8, 41.35], [3.16, 5.61, 40.53], [2.8, 7.68, 40.38], [0.52, 1.48, 39.43], [0.16, 11.8, 39.28], [3.63, 5.61, 38.47], [3.28, 7.68, 38.32], [-3.77, 7.68, 37.65], [-4.12, 5.61, 37.5], [4.77, 5.61, 36.68], [-1.02, 1.48, 36.53], [-3.31, 7.68, 35.58], [-3.66, 5.61, 35.43], [-0.2, 11.8, 34.62], [-0.55, 1.48, 34.47], [3.27, 5.61, 33.81], [2.91, 7.68, 33.64], [-4.47, 5.61, 32.83], [0.56, 1.48, 32.67], [3.83, 5.56, 31.76], [3.42, 7.66, 31.61], [-3.92, 5.6, 30.79], [1.14, 1.47, 30.57], [-0.5, 11.8, 30.01], [-0.8, 1.41, 29.8], [2.75, 7.61, 29.01], [-2.68, 3.6, 29.28], [2.42, 3.55, 47.17], [-3.24, 7.67, 46.88], [0.36, 9.74, 46.1], [0.08, 7.68, 46.01], [-1.6, 9.74, 45.48], [-1.96, 7.67, 45.25], [1.5, 9.74, 44.32], [1.12, 7.68, 44.17], [-1.12, 9.74, 43.28], [-1.44, 7.67, 43.16], [2.03, 9.74, 42.3], [1.68, 7.68, 42.15], [0.05, 9.74, 41.5], [-0.3, 7.68, 41.35], [-2.26, 7.68, 40.53], [2.8, 3.55, 40.38], [0.52, 9.74, 39.43], [0.16, 7.68, 39.28], [-1.8, 7.68, 38.47], [-2.15, 9.74, 38.32], [1.65, 9.74, 37.65], [1.3, 7.68, 37.5], [-0.66, 7.68, 36.68], [-1.02, 9.74, 36.53], [2.12, 9.74, 35.58], [1.77, 7.68, 35.43], [-0.2, 7.68, 34.62], [-0.55, 9.74, 34.47], [-2.17, 7.68, 33.81], [2.89, 3.55, 33.65], [0.92, 7.68, 32.8], [0.47, 9.75, 32.6], [-1.52, 7.71, 31.75], [-2.04, 9.73, 31.63], [1.48, 7.69, 30.77], [1.22, 9.74, 30.56], [-0.54, 7.7, 29.84], [-0.86, 9.77, 29.69], [2.51, 3.53, 29.03], [2.51, 5.57, 29.09]], "relaxed_positions_A": [[-0.0, 12.38, 6.71], [-0.88, 10.14, 6.6], [0.89, 2.24, 6.59], [-2.71, 9.29, 8.06], [1.79, 5.37, 8.01], [-1.78, 7.02, 8.01], [-5.43, 6.19, 9.55], [-0.92, 10.12, 9.54], [0.92, 2.26, 9.53], [-2.71, 9.29, 11.02], [1.79, 5.37, 11.02], [-1.78, 7.02, 11.02], [0.0, 0.0, 12.52], [-0.93, 10.12, 12.52], [0.93, 2.27, 12.52], [2.71, 3.1, 14.02], [1.79, 5.37, 14.02], [-1.79, 7.02, 14.02], [0.0, 0.0, 15.51], [-0.93, 10.12, 15.51], [0.93, 2.27, 15.51], [2.71, 3.1, 17.01], [1.79, 5.37, 17.01], [-1.79, 7.02, 17.01], [0.0, 0.0, 18.5], [-0.93, 10.12, 18.5], [0.93, 2.27, 18.5], [2.71, 3.1, 20.0], [1.79, 5.37, 20.0], [-1.79, 7.02, 20.0], [0.0, 0.0, 21.5], [-0.93, 10.12, 21.5], [0.93, 2.27, 21.5], [2.72, 3.11, 22.98], [1.8, 5.37, 22.99], [-1.81, 7.02, 22.99], [-5.43, 6.21, 24.5], [-0.94, 10.14, 24.49], [0.99, 2.27, 24.51], [-2.67, 9.34, 25.99], [1.75, 5.39, 26.02], [-1.77, 7.05, 26.03], [0.02, 0.15, 27.46], [-0.71, 10.19, 27.74], [0.89, 2.35, 27.44], [-0.0, 6.19, 6.71], [-0.88, 3.95, 6.6], [0.89, 8.43, 6.59], [-2.71, 3.1, 8.06], [-3.64, 5.37, 8.01], [3.64, 7.02, 8.01], [0.0, 6.19, 9.55], [-0.92, 3.93, 9.54], [0.92, 8.45, 9.53], [-2.71, 3.1, 11.02], [-3.64, 5.37, 11.02], [3.65, 7.02, 11.02], [0.0, 6.19, 12.52], [-0.93, 3.92, 12.52], [0.93, 8.46, 12.52], [-2.71, 3.1, 14.02], [-3.64, 5.37, 14.02], [3.64, 7.02, 14.02], [0.0, 6.19, 15.51], [-0.93, 3.92, 15.51], [0.93, 8.46, 15.51], [-2.71, 3.1, 17.01], [-3.64, 5.37, 17.01], [3.64, 7.02, 17.01], [0.0, 6.19, 18.5], [-0.93, 3.92, 18.5], [0.93, 8.46, 18.5], [-2.71, 3.1, 20.0], [-3.64, 5.37, 20.0], [3.64, 7.02, 20.0], [0.0, 6.19, 21.5], [-0.93, 3.92, 21.5], [0.93, 8.46, 21.5], [2.71, 9.29, 23.0], [-3.66, 5.37, 23.02], [3.65, 7.02, 23.01], [-0.02, 6.18, 24.46], [-0.9, 3.91, 24.4], [0.86, 8.46, 24.41], [2.62, 9.24, 25.92], [-3.66, 5.38, 26.17], [3.63, 7.02, 26.06], [-0.1, 6.11, 27.52], [-0.86, 3.87, 26.99], [0.84, 8.35, 27.3], [-3.0, 5.59, 47.24], [2.19, 9.71, 46.95], [0.37, 5.58, 46.17], [0.08, 3.52, 46.09], [-1.6, 5.58, 45.55], [-1.96, 3.52, 45.33], [1.51, 5.59, 44.4], [1.12, 3.52, 44.24], [-1.12, 5.59, 43.36], [-1.44, 3.52, 43.23], [2.03, 5.59, 42.38], [1.68, 3.52, 42.23], [0.05, 5.59, 41.57], [-0.3, 3.52, 41.42], [-2.26, 3.52, 40.61], [-2.62, 5.59, 40.46], [0.52, 5.59, 39.51], [0.17, 3.52, 39.36], [-1.8, 3.52, 38.54], [-2.15, 5.59, 38.39], [1.66, 5.59, 37.72], [1.31, 3.52, 37.57], [-0.66, 3.52, 36.76], [-1.02, 5.59, 36.6], [2.12, 5.59, 35.65], [1.77, 3.52, 35.51], [-0.2, 3.52, 34.69], [-0.55, 5.59, 34.54], [-2.16, 3.52, 33.87], [-2.52, 5.59, 33.74], [0.9, 3.52, 32.86], [0.33, 5.6, 32.59], [-1.5, 3.57, 31.79], [-1.96, 5.6, 31.71], [1.44, 3.54, 30.86], [1.16, 5.61, 30.59], [-0.54, 3.46, 29.86], [-0.67, 5.64, 29.5], [-2.82, 5.63, 28.99], [-2.59, 7.65, 29.41], [2.43, 7.65, 47.24], [2.19, 5.58, 46.95], [0.37, 1.46, 46.17], [0.08, 11.78, 46.09], [3.83, 7.65, 45.55], [3.47, 5.58, 45.33], [-3.92, 7.65, 44.4], [-4.3, 5.59, 44.24], [-1.12, 1.46, 43.36], [3.99, 5.58, 43.23], [-3.4, 7.65, 42.38], [-3.75, 5.59, 42.23], [0.05, 1.46, 41.57], [-0.3, 11.78, 41.42], [3.17, 5.59, 40.61], [2.8, 7.65, 40.46], [0.52, 1.46, 39.51], [0.17, 11.78, 39.36], [3.63, 5.59, 38.54], [3.28, 7.65, 38.39], [-3.77, 7.65, 37.72], [-4.12, 5.59, 37.57], [4.77, 5.59, 36.76], [-1.02, 1.46, 36.6], [-3.3, 7.65, 35.65], [-3.66, 5.59, 35.51], [-0.2, 11.78, 34.69], [-0.55, 1.46, 34.54], [3.28, 5.58, 33.88], [2.9, 7.65, 33.71], [-4.48, 5.59, 32.88], [0.55, 1.45, 32.74], [3.89, 5.53, 31.85], [3.44, 7.63, 31.67], [-3.88, 5.57, 30.86], [1.17, 1.45, 30.61], [-0.45, 11.78, 30.06], [-0.8, 1.37, 29.88], [2.77, 7.57, 29.04], [-2.64, 3.56, 29.32], [2.43, 3.52, 47.24], [-3.23, 7.65, 46.95], [0.37, 9.71, 46.17], [0.08, 7.65, 46.09], [-1.6, 9.71, 45.55], [-1.96, 7.65, 45.33], [1.51, 9.71, 44.4], [1.12, 7.65, 44.24], [-1.12, 9.71, 43.36], [-1.44, 7.65, 43.23], [2.03, 9.71, 42.38], [1.68, 7.65, 42.23], [0.05, 9.71, 41.57], [-0.3, 7.65, 41.42], [-2.26, 7.65, 40.61], [2.8, 3.52, 40.46], [0.52, 9.71, 39.51], [0.17, 7.65, 39.36], [-1.8, 7.65, 38.54], [-2.15, 9.72, 38.39], [1.66, 9.71, 37.72], [1.31, 7.65, 37.57], [-0.66, 7.65, 36.76], [-1.02, 9.72, 36.6], [2.12, 9.71, 35.65], [1.77, 7.65, 35.51], [-0.2, 7.65, 34.69], [-0.55, 9.72, 34.54], [-2.17, 7.65, 33.88], [2.89, 3.52, 33.72], [0.9, 7.66, 32.85], [0.44, 9.72, 32.66], [-1.48, 7.65, 31.82], [-2.02, 9.71, 31.69], [1.48, 7.66, 30.82], [1.25, 9.71, 30.61], [-0.53, 7.7, 29.87], [-0.84, 9.77, 29.74], [2.53, 3.52, 29.1], [2.48, 5.56, 29.11]], "largest_force_eV_per_A": 0.034}, "notes_on_the_results": {"warnings": ["Alone, the slab of RuAs₂ has states deep in its gap, as a face that isn't fully reconstructed does. Its bare levels, the dipole and the work may therefore be far from a real surface's, and so may the line-up where the crystals hardly bond.", "The joined cell has next to no gap in r²SCAN, so the offsets depend on how the states there are filled."]}, "run_times": ["structure search with the learned potential PET-MAD and D3 (210 atoms): 338 s on 16 vCPUs (AMD EPYC).", "r²SCAN+rVV10 potentials and edges of a bulk crystal in our DFT code, 2 runs (6 to 8 atoms): 4 to 9 s each on 16 vCPUs (AMD EPYC).", "HSE06 band edges of a bulk crystal in our DFT code, 2 runs (6 to 8 atoms): 4 to 8 s each on 16 vCPUs (AMD EPYC).", "r²SCAN+rVV10 relaxation of a slab in our DFT code, 3 runs (90 to 210 atoms): 97 to 687 s each on 16 vCPUs (AMD EPYC, Intel Xeon).", "r²SCAN+rVV10 single point of a slab in our DFT code, 3 runs (90 to 210 atoms): 111 to 892 s each on 16 vCPUs (AMD EPYC, Intel Xeon)."]}